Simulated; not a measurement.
{"property": "structure and energy of a dislocation's core", "host": "InN", "host_structure": "wurtzite", "dislocation": "perfect basal screw dislocation", "burgers_vector": "1/3⟨11-20⟩, 3.55 Å long", "line": "⟨11-20⟩", "form": "shuffle set, in the middle of a six-membered ring (rings as seen along the line)", "series": "The perfect basal screw dislocation by host and by form, and the dislocations of InN.", "cell": "A periodic cell of 288 atoms, 7.1 Å long along the line, has two straight dislocations of opposite sign. Each lies 17 Å from the nearest other, and the cell was strained to cancel its mean stress, except along the line. They were begun undissociated, and the cell is too small for widely split partials.", "method": "Plane-wave PAW DFT, at 0 K, with no vibrations or spin–orbit coupling. Every run has a cutoff of 330 eV (the middle of its fade, and below the program's default for many elements) and Gaussian smearing of 0.01 eV. r²SCAN relaxed the structures, at its own lattice. The values in HSE06 and LAK are single points on those, scaled for LAK to its own volume. Each supercell's energy follows the DFT code's search for lower electronic states, magnetic ones included. Forces are under 0.005 eV/Å on a 1×1×2 k-mesh that is shifted by a quarter step. The final energies and bands are on Γ-centred meshes, of 1×1×6 in r²SCAN and LAK, and 1×1×4 in HSE06.", "search": "Classical potentials, fitted to other crystals of this sort or to this one, relaxed 5730 starts from elasticity, some after heating. DFT relaxed 2 of their low or well-known forms. The learned potential PET-MAD then relaxed 320 random leaps from the lowest, and DFT relaxed 1 of its other forms. Only neutral, stoichiometric cells of this period were tried.", "definition": "Energies are for each Å of one dislocation, as the mean of the two. The excess is over the same atoms in the perfect crystal, and depends on this cell. The core's energy is that less the array's anisotropic elastic energy, such that a lone dipole of width d along x has 2 E_core + 2 K ln(d/b). So it depends on the choice of b as the core's radius. The excess volume is the cell's over the crystal's for the same atoms, at the crystal's length along the line. Forms are compared by the core's energy, with r²SCAN's elastic energies in every method.", "known_errors": "This kind of calculation missed its check against measurements. Only 4 of 11 HSE06 level depths were within a factor of 1.5 (median error 61%), and those of partials in CdTe, ZnSe and GaN, which charge each other in these cells, were 680–850% too deep. r²SCAN matched 9 of 11 imaged forms, no better than guessing, missing AlN's edge and GaN's mixed core. Two spacings in CdTe were 1% and 11% too wide. Energies and bond lengths are unchecked. For the lowest forms of 12 partials and Lomer dislocations, a cell with 1.8 times the atoms changed the core's energy by 0.005 eV/Å (2%) on average, and the array's HSE06 gap by 0.05 eV (5%). Split and metallic cores can change several times as much. In 19 random cases, twice as many leaps from another seed found a lower form twice, by up to 0.015 eV/Å (4%), and once missed the first search's, by 0.07 eV/Å (12%). In 58 tests of r²SCAN, PBEsol and RPBE on small cells, these settings gave forces within 0.5% of those at 600 eV with the default cores.", "doubts": ["Some of these results are doubtful; see the notes after them."], "excess_energy_eV_per_ang": {"r²SCAN": 0.867, "HSE06": 0.945, "LAK": 0.935}, "agreement": "They span 0.078 eV/Å, or 9% of their mean size.", "in_r²SCAN": {"core_energy_eV_per_ang": 0.524, "elastic_energy_eV_per_ang": 0.343, "prefactor_K_eV_per_ang": 0.335, "excess_volume_ang3_per_ang": 0.0, "crystal": {"lattice_ang": {"a": 3.548, "c": 5.722}, "stiffness_GPa": {"C11": 223, "C12": 110, "C13": 91, "C33": 228, "C44": 51}}}, "forms": {"energy_over_r²SCAN's_lowest_form_eV_per_ang": {"shuffle set, in the middle of a six-membered ring (rings as seen along the line)": {"r²SCAN": 0.0, "HSE06": 0.0, "LAK": 0.0}, "glide set, reconstructed with a double period": {"r²SCAN": 0.161, "HSE06": 0.13, "LAK": 0.154}}, "agreement": "No method puts another form more than 0.005 eV/Å below r²SCAN's lowest."}, "Kohn_Sham_levels": {"about": "In eV above the perfect crystal's valence edge, as the potential at the atoms farthest from the cores places it, and at the mesh's k-points. They include the shifts from the array's strain. Where has_gap is false, bands overlap or are partly filled. bands has up to four filled and four empty ones that reach into the gap (in a magnetic cell each is one spin's), each as its lowest and highest level, its filling, and at its end nearest mid-gap its shares within 2.3 bonds of each core (where an even spread gives 0.13).", "r²SCAN": {"crystal's_gap": 0.08, "highest_filled_level": 0.11, "lowest_empty_level": 0.09, "has_gap": false}, "HSE06": {"crystal's_gap": 0.68, "highest_filled_level": 0.11, "lowest_empty_level": 0.56, "has_gap": true, "bands": [[-0.31, 0.08, 1.0, 0.18, 0.15], [-0.28, 0.1, 1.0, 0.17, 0.19], [-0.28, 0.11, 1.0, 0.2, 0.2], [0.56, 3.05, 0.0, 0.15, 0.15]]}, "LAK": {"crystal's_gap": 0.23, "highest_filled_level": 0.1, "lowest_empty_level": 0.16, "has_gap": true}}, "structure_in_r²SCAN": {"about": "z is along the line, and y normal to (0001). The atoms nearest to a core are given as element, x, y and z in Å from its middle, and Löwdin charge in e (less the cell's mean). Atoms count as bonded within 1.2 times the crystal's bond, and like ones that share no unlike neighbour within 1.22 times their covalent radii's sum and 1.4 bonds (1.5 if both lack a neighbour).", "cell_ang": [[18.49, -17.13, 1.77], [18.45, 17.13, -1.78], [0.0, 0.0, 7.1]], "one of the two cores": {"period_ang": 3.55, "in_7.10_ang_of_line": {"rings_of_3_4_5_or_7_atoms": {}, "atoms_without_their_four_usual_neighbours": {}}, "shortest_and_longest_bonds_ang": {"In–N": [2.15, 2.3]}, "least_and_greatest_bond_angle_deg": [90, 132], "least_and_greatest_Voronoi_volume_percent_over_the_crystal's": [-2.2, 2.0], "atoms": ["In 1.00 -0.86 3.14 0.91", "In 1.00 -0.86 6.69 0.91", "N 0.96 1.26 3.94 -0.87", "N 0.96 1.26 0.39 -0.87", "N -0.93 -1.54 5.76 -0.86", "N -0.93 -1.54 2.21 -0.86", "In -1.00 1.96 1.23 0.87", "In -1.00 1.96 4.78 0.87", "In -2.08 -0.85 3.89 0.87", "In -2.08 -0.85 0.34 0.87", "N -2.11 1.25 6.63 -0.87", "N -2.11 1.25 3.08 -0.87", "N 2.09 -1.55 1.36 -0.88", "N 2.09 -1.55 4.91 -0.88", "In 2.07 1.99 2.17 0.85", "In 2.07 1.99 5.72 0.85", "In -0.99 -3.70 6.00 0.88", "In -0.99 -3.70 2.46 0.88"]}}, "notes_on_the_results": {"doubts": ["In r²SCAN this cell has little or no gap, so its energy and structure may depend on the few k-points along the line, and a hybrid's gap or moments there can be false."]}, "run_times": ["r²SCAN relaxations of a clean dipole's atoms and cell, in the DFT code, 2 runs (288 atoms): 588 to 648 s each on 16 vCPUs (AMD EPYC).", "r²SCAN single point of a clean dipole, with a search for lower electronic states, in the DFT code (288 atoms): 24 s on one H200.", "HSE06 single point of a clean dipole, with a search for lower electronic states, in the DFT code (288 atoms): 42 s on one H200.", "LAK single point of a clean dipole, with a search for lower electronic states, in the DFT code (288 atoms): 29 s on one H200.", "a search for other forms of the cores, with the learned potential PET-MAD, 2 runs (288 atoms): 389 to 483 s each on 16 vCPUs (Intel Xeon).", "r²SCAN single point of the perfect supercell, with a search for lower electronic states, in the DFT code (288 atoms): 21 s on one H200.", "HSE06 single point of the perfect supercell, with a search for lower electronic states, in the DFT code (288 atoms): 36 s on one H200.", "LAK single point of the perfect supercell, with a search for lower electronic states, in the DFT code (288 atoms): 23 s on one H200."]}